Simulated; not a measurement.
{"formula": "ScZr3F15", "space_group": "R-3c", "property": "orbital make-up of the electronic states", "method": {"name": "r²SCAN, with Löwdin's projections of the states", "program": "our DFT code", "known_error": "In our tests on 61 crystals, our DFT code and VASP agreed within 0.05 eV on a centre and 1 point on a share nine times in ten, but another choice of orbitals often changes a share by 10 to 60% of itself, and typically moves a centre by 0.1 eV, or by 0.3 for an early metal's d and 0.7 for a metal's p."}, "notes": ["Our DFT code projects the states on free atoms' orbitals, made orthogonal by Löwdin's method, and our own script averages over energy, so counts and shares are approximate.", "A shell's centre is the mean energy of the middle 80% of its filled states, over all its element's atoms, and its marks are the means around their 10% and 90% points. Its count includes its share of the bonds, so a formally empty shell has one too.", "What a shell has below the lowest energy that is counted, as in the 2s bands of N, O and F, is left out, so its count can be short.", "Energies are from the valence-band top, and states are counted down to −12 eV. A shell may have gaps between its marks, so its centre is a mean and needn't be a level. Weight in a distant band can pull a mark far out, and the centre too.", "The shares of the highest filled and the lowest empty state are means over any states that are degenerate with them. Those within 0.3 eV can differ, since a flatter band nearby can outweigh that state.", "The rest of the states lies in shells that aren't named, such as most elements' outer s, or in no orbital, as between the atoms. Most metals' empty p shells aren't projected on, so their neighbours' counts and shares take in part of that weight.", "The d shell of Sc is wide enough to take in part of the neighbours' states, so its weight in the filled states can be too high.", "The remaining notes are on the crystal's structure and ground state.", "The gap of a halide in r²SCAN is typically 25 to 35% too narrow, by our tests."], "structure": {"cell": {"a": 12.08, "c": 11.095}, "sites": [["Sc", "6a", 0, 0, 0.25], ["Zr", "18e", 0.4308, 0, 0.25], ["F", "18e", 0.7088, 0, 0.25], ["F", "36f", 0.0547, 0.4783, 0.6235], ["F", "36f", 0.077, 0.1584, 0.1448]], "relaxed_in": "r²SCAN", "starting_structure": "a guess, made by putting other elements into another crystal's structure, and relaxing or resizing it with learned potentials"}, "values": {"filled_shells": {"Sc 3d": {"electrons_per_atom": 1.0, "centre_eV": -2.11, "lower_mark_eV": -3.4, "upper_mark_eV": -0.7}, "Zr 4d": {"electrons_per_atom": 1.4, "centre_eV": -3.26, "lower_mark_eV": -4.0, "upper_mark_eV": -1.8}, "F 2p": {"electrons_per_atom": 5.5, "centre_eV": -1.71, "lower_mark_eV": -3.6, "upper_mark_eV": -0.2}}, "shares_within_0.3_eV_of_the_valence_band_top_percent": {"F 2p": 99}, "shares_within_0.3_eV_of_the_conduction_band_bottom_percent": {"Zr 4d": 86, "F 2p": 9, "Sc 3d": 3, "the rest": 2}, "shares_of_the_highest_filled_state_percent": {"F 2p": 99}, "shares_of_the_lowest_empty_state_percent": {"Zr 4d": 85, "F 2p": 8, "Sc 3d": 5, "the rest": 2}}, "ground_state": {"method": "r²SCAN", "program": "our DFT code", "energy_above_hull_meV_per_atom": 0, "magnetic_order": "none"}, "run_times": {"this_property": ["Our DFT code, r²SCAN single point with density of states (38 atoms, 4×4×4 k-mesh, 8×8×8 k-mesh for the density of states): 55 s on 16 vCPUs (AMD EPYC)."]}}